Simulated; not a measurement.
{"formula": "Sc5AsS5", "space_group": "C2/m", "property": "plasma frequency and Fermi velocity", "method": {"name": "r²SCAN", "program": "The DFT code and BoltzTraP2 26.3.1", "known_error": "In our tests on 28 metals, its plasma frequencies missed the measured ones by 13% in the median and were mostly too high, most of all in the magnets Fe and FeSn, at 1.7 and 2.6 times the measured."}, "notes": ["BoltzTraP2 interpolated the bands from 262 irreducible k-points. The sums over the Fermi surface are at 300 K, without spin–orbit coupling. The plasma frequency is Drude's, unscreened. All electrons are taken to have one mean free path λ, which isn't calculated. Correlations that make electrons heavier are left out."], "values": {"plasma_frequency_eV": 3.64, "rms_fermi_velocity_1e5_m_per_s": 5.67, "resistivity_times_mean_free_path_1e-16_ohm_m2": 21.9, "lowest_plasma_frequency_eV": 3.16, "highest_plasma_frequency_eV": 3.95, "resistivity_times_mean_free_path_along_best_axis_1e-16_ohm_m2": 19.0, "resistivity_times_mean_free_path_along_worst_axis_1e-16_ohm_m2": 27.0}, "structure": {"cell": {"a": 11.731, "b": 5.251, "c": 7.414, "beta": 108.35}, "sites": [["Sc", "2a", 0, 0, 0], ["Sc", "4i", 0.3338, 0, 0.66], ["Sc", "4i", 0.338, 0, 0.1771], ["As", "2b", 0, 0.5, 0], ["S", "2d", 0, 0.5, 0.5], ["S", "4i", 0.1684, 0, 0.3327], ["S", "4i", 0.1716, 0, 0.8402]], "relaxed_in": "r²SCAN", "starting_structure": "a guess, made by putting other elements into a known structure and scaling its cell"}, "ground_state": {"method": "r²SCAN", "program": "dft", "energy_above_hull_meV_per_atom": 11, "magnetic_order": "none"}, "notes_on_the_results": {"notes": ["The plasma frequency is 3.95 eV along b, 3.75 at 17° from the normal to the ab plane and 3.16 at 17° from a, with a root mean square of 3.64.", "The resistivity times λ is 19.0 × 10⁻¹⁶ Ω m² along b, 21.2 at 12° from the normal to the ab plane and 27.0 at 12° from a, with a harmonic mean of 21.9."]}, "run_times": {"this_property": ["r²SCAN single point with band energies, 3 runs (11 atoms, 240 k-points): from 9 s (bands at 112 k-points) to 17 s (bands at 320 k-points) on 16 vCPUs (AMD EPYC), summing to 38 s.", "BoltzTraP2, band interpolation and Boltzmann transport, 2 runs (11 atoms): 4 s (4 bands, 112 irreducible k-points) and 4 s (5 bands, 262 irreducible k-points) on 4 vCPUs (Intel Xeon).", "Together these used 11 vCPU-minutes."]}}